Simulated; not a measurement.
{"material": "amorphous Si₅₇Ta₄₃ oxynitride with 35% N", "family": "silicate, aluminate and oxynitride glasses", "design": {"Al": 0, "Mg": 0, "Sr": 0, "La": 0, "Y": 0, "Sc": 0, "Ta": 43, "Ti": 0, "nitrogen": 35}, "nominal_atomic_percent": {"Si": 19.76, "Ta": 14.9, "O": 42.47, "N": 22.87}, "method": "One small cell of this glass, which a learned potential quenched from the melt. r²SCAN in the DFT code relaxed the atoms without spin, in a cell whose volume the potential had set, and HSE06 was run on the result. A gap lies between a cell's highest filled and lowest empty levels at Γ, so tail and defect states count. The formation energy is from the elements' crystals and O₂ and N₂ molecules, with no correction. The quench is many orders of magnitude faster than any real melt's, and the glass has no hydrogen or pores, so a deposited film may be denser or lighter. This composition may crystallise, unmix or lose nitrogen when it is really melted.", "check_against_measurements": "None of these values has been checked against measurements.", "atoms_in_the_cell": {"N": 19, "O": 33, "Si": 17, "Ta": 11}, "shows_crystalline_order": false, "formation_energy_ev_per_atom": -2.126, "r2scan_gap_ev": 2.955, "hse06_gap_ev": 3.777, "relaxation": {"converged": true, "steps": 15, "energy_change_ev": -0.491, "largest_force_left_ev_per_angstrom": 0.035}, "structure_from_the_learned_potential": {"cubic_cell_side_angstrom": 10.485, "positions_angstrom": {"N": [[8.051, 6.146, 3.299], [1.389, 4.178, 8.864], [4.196, 3.782, 9.478], [5.821, 9.981, 0.575], [3.5, 7.237, 7.247], [5.401, 8.438, 8.568], [2.783, 9.432, 0.252], [7.557, 7.194, 6.034], [10.478, 6.403, 7.237], [6.449, 0.17, 3.604], [9.981, 9.29, 6.721], [5.841, 5.702, 7.997], [5.377, 0.42, 7.923], [0.113, 0.164, 0.896], [2.192, 1.579, 9.587], [2.589, 10.11, 7.405], [6.288, 7.801, 3.479], [6.545, 4.231, 10.276], [5.305, 1.938, 1.51]], "O": [[7.913, 0.624, 10.164], [2.727, 6.914, 4.37], [1.019, 8.606, 3.019], [8.828, 4.373, 8.796], [4.923, 9.219, 5.41], [9.305, 4.98, 1.295], [4.147, 9.433, 2.946], [0.459, 6.088, 3.075], [10.296, 0.498, 4.246], [7.597, 2.527, 4.334], [7.908, 0.593, 5.956], [7.018, 6.714, 0.874], [5.052, 5.93, 5.451], [8.352, 9.743, 1.928], [7.375, 4.602, 5.88], [6.005, 3.027, 7.701], [4.021, 6.831, 10.029], [8.631, 6.867, 9.192], [9.536, 4.183, 4.073], [5.42, 1.689, 5.581], [2.538, 1.077, 1.649], [8.013, 9.165, 8.39], [9.016, 8.574, 4.101], [5.463, 5.189, 2.259], [2.528, 7.043, 1.651], [3.395, 2.182, 7.23], [8.561, 1.904, 1.608], [2.877, 3.678, 0.964], [1.589, 7.183, 9.551], [2.508, 5.15, 6.343], [9.353, 2.936, 6.385], [0.695, 1.566, 7.293], [9.903, 2.139, 9.641]], "Si": [[1.724, 7.115, 3.068], [6.811, 1.217, 4.896], [5.007, 1.875, 7.141], [2.241, 1.177, 7.883], [5.48, 9.234, 3.871], [6.456, 5.861, 6.338], [5.676, 4.168, 8.8], [4.719, 6.919, 8.537], [6.566, 6.432, 2.416], [2.708, 7.683, 0.149], [7.811, 7.506, 4.328], [3.473, 6.302, 5.728], [2.607, 3.306, 9.842], [1.731, 0.404, 0.364], [8.459, 3.64, 5.168], [9.329, 1.174, 0.329], [9.498, 5.343, 2.91]], "Ta": [[6.519, 9.937, 9.158], [6.98, 0.752, 1.715], [9.999, 9.736, 2.846], [9.824, 0.506, 6.111], [8.997, 7.733, 7.409], [4.232, 9.302, 7.164], [1.624, 6.027, 7.94], [8.124, 5.47, 10.338], [10.206, 3.303, 8.227], [4.896, 3.767, 0.982], [4.119, 10.471, 1.405]]}}, "structure_relaxed_by_dft": {"cubic_cell_side_angstrom": 10.485, "positions_angstrom": {"N": [[8.07, 6.133, 3.383], [1.375, 4.094, 8.81], [4.204, 3.816, 9.489], [5.679, 10.208, 0.62], [3.474, 7.26, 7.208], [5.342, 8.407, 8.69], [2.647, 9.238, 0.19], [7.587, 7.2, 6.066], [10.446, 6.348, 7.163], [6.255, 0.28, 3.554], [10.036, 9.311, 6.781], [5.75, 5.695, 7.887], [5.399, 0.38, 7.952], [0.163, 0.221, 0.948], [2.187, 1.55, 9.565], [2.631, 10.13, 7.393], [6.447, 7.917, 3.523], [6.507, 4.503, 10.255], [5.639, 2.433, 1.605]], "O": [[7.893, 0.43, 10.29], [2.732, 6.886, 4.313], [1.092, 8.582, 2.912], [8.921, 4.343, 8.96], [4.972, 9.26, 5.424], [9.265, 5.0, 1.353], [4.131, 9.073, 2.994], [0.444, 6.062, 3.125], [10.372, 0.508, 4.328], [7.607, 2.502, 4.327], [7.894, 0.499, 5.87], [7.228, 6.9, 0.965], [5.057, 6.004, 5.355], [8.408, 9.993, 2.185], [7.328, 4.597, 5.841], [6.084, 2.986, 7.815], [3.893, 6.687, 9.931], [8.588, 6.873, 9.104], [9.538, 4.144, 4.107], [5.463, 1.735, 5.654], [2.756, 0.931, 1.564], [7.964, 9.189, 8.317], [9.194, 8.485, 4.155], [5.454, 5.471, 2.218], [2.451, 6.866, 1.58], [3.456, 2.196, 7.289], [8.551, 2.033, 1.442], [2.865, 3.667, 0.952], [1.427, 7.039, 9.496], [2.533, 5.153, 6.307], [9.272, 2.926, 6.435], [0.754, 1.579, 7.194], [9.832, 1.899, 9.462]], "Si": [[1.706, 7.074, 3.031], [6.781, 1.217, 4.88], [5.062, 1.874, 7.21], [2.261, 1.191, 7.85], [5.501, 9.256, 3.888], [6.423, 5.87, 6.283], [5.668, 4.213, 8.791], [4.655, 6.899, 8.48], [6.657, 6.561, 2.458], [2.557, 7.482, 0.07], [7.912, 7.523, 4.37], [3.47, 6.317, 5.681], [2.629, 3.287, 9.837], [1.741, 0.396, 0.325], [8.433, 3.618, 5.171], [9.311, 1.111, 0.325], [9.494, 5.314, 2.962]], "Ta": [[6.47, 9.875, 9.195], [6.881, 0.984, 1.689], [10.045, 9.766, 2.918], [9.812, 0.506, 6.15], [8.989, 7.751, 7.409], [4.233, 9.302, 7.172], [1.581, 5.93, 7.877], [8.13, 5.559, 10.384], [10.161, 3.253, 8.233], [4.858, 4.025, 1.011], [3.957, 10.006, 1.403]]}}, "run_times": ["a learned potential's quench at 7 K/ps in LAMMPS, 4 melts to a run, 4 runs (398 to 401 atoms): 3,005 to 3,061 s each on 4 vCPUs (Intel Xeon).", "a learned potential's quench of 6 small cells in LAMMPS (78 atoms): 261 s on 4 vCPUs (AMD EPYC).", "r²SCAN relaxation, 6 runs (78 to 81 atoms): 46 to 140 s each on 16 vCPUs (AMD EPYC, Intel Xeon).", "r²SCAN single point, 6 runs (78 to 81 atoms): 5 to 15 s each on 16 vCPUs (AMD EPYC, Intel Xeon).", "HSE06 single point, 6 runs (78 to 81 atoms): 18 to 31 s each on 16 vCPUs (AMD EPYC, Intel Xeon)."]}